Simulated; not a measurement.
{"material": "Fm-3m KI(100) on I4mm BaSrTi₂O₆(110) [perovskite (100)]", "family": "junctions of semiconductors and insulators", "design": {"substrate": "BaSrTi2O6", "film": "KI", "fit": 1}, "method": "One abrupt interface between two stoichiometric slabs in vacuum, at 0 K, with the film strained to the substrate. Indices are on the axes of each space group's standard setting. Each crystal was relaxed beforehand in r²SCAN+rVV10 in VASP. The learned potential PET-MAD ranked its faces and endings, and with D3 chose the arrangement, and but for magnetic metals and some other magnets set the film's thinning and inner displacements and each slab's far face, which DFT holds as they are. r²SCAN+rVV10 in our DFT code (PAW, 480 eV, dipole correction) relaxed up to 6 Å on each side of the interface, and the same atoms of each slab alone, for up to three pairs of endings. The values are those of the pair with the highest work of separation less the cost of its two cuts, which is the potential's less what the bare slabs gain in DFT. Band edges are those of the unstrained bulk crystals in HSE06, plus any spin–orbit shift from r²SCAN in VASP, lined up by the atoms' potentials in each slab's middle, and followed to the interface along any field there.", "check_against_measurements": {"summary": "The valence offsets were compared with published measurements on 103 pairs, whatever face was measured, and the conduction offsets on 40, many of them derived from measured gaps. They were 0.91 and 0.93 eV off (root mean square). Half of the valence offsets were within 0.38 eV, but 19 missed by over 1 eV, and the worst by 3.9 eV. Sorted afterwards, those with a face that is said to be made neutral by a partly filled plane, or with a warning of a field, did no better than predicting no change, and those with a gap of over 6 eV were about 1.2 eV off. The work and the dipole are unchecked. About a fifth of the library was added after this comparison: most of its magnets, ordered alloys and semimetals, every crystal of over 24 atoms, and those with Pr, Nd or a noble gas.", "properties": {"valence offset": {"bar": "missed, with a mean error in a change of 0.92 eV, against a bar of 0.35 and 1.76 for predicting no change", "least_change_taken_as_resolved": "0.95 eV"}, "conduction offset": {"bar": "missed, with a mean error in a change of 0.70 eV, against a bar of 0.35 and 1.42 for predicting no change", "least_change_taken_as_resolved": "0.95 eV"}}}, "known_limit": "Our DFT code often warns that a k-mesh, which is shifted off Γ, lacks the crystal's symmetry. For 107 bulk crystals with that warning, the HSE06 gaps were within 0.1 eV of VASP's. Its effect on the slabs is untested.", "warnings": ["BaSrTi₂O₆ is a small ordered cell, which stands for a crystal whose mixed atoms are usually disordered. Its gap and band edges may differ from a random one's by a few tenths of an eV.", "Nothing tests how far the two crystals would react in time, or whether this interface could be grown. Other faces, endings or oxygen contents can give very different values."], "caution": "Some of these results are doubtful; see the notes after them.", "substrate": {"formula": "BaSrTi2O6", "space_group": "I4mm", "lattice_lengths_A": [5.577, 5.577, 7.928], "face": "(110)", "cells_in_the_ending": 1, "outer_planes_before_relaxing": "Ti₂O₄, BaSrO₂ at 2.0 Å", "on_the_relaxed_bare_face": "each element's outermost atom lies at a depth of 0.0 Å for O, 0.1 Å for Ti, 1.8 Å for Sr and 1.9 Å for Ba", "hse06_gap_eV": 3.31, "r2scan_rvv10_gap_without_spin_orbit_coupling_eV": 2.23, "spin_orbit_coupling_included": true, "bare_ionisation_energy_eV": 7.32, "bare_electron_affinity_eV": 4.01}, "film": {"formula": "KI", "space_group": "Fm-3m", "lattice_lengths_A": [7.013, 7.013, 7.013], "face": "(100)", "cells_in_the_ending": 1, "outer_planes_before_relaxing": "KI, KI at 3.5 Å", "on_the_relaxed_bare_face": "each element's outermost atom lies at a depth of 0.0 Å for I and 0.1 Å for K", "note": "The lattice lengths are the unstrained crystal's, and the bare levels the strained film's.", "hse06_gap_eV": 4.71, "r2scan_rvv10_gap_without_spin_orbit_coupling_eV": 4.57, "spin_orbit_coupling_included": true, "bare_ionisation_energy_eV": 5.95, "bare_electron_affinity_eV": 1.24}, "fit": "5 cells of KI(100) on 4 of BaSrTi₂O₆(110), with [031] along [1-11], in 125.1 Å² and 260 atoms; the film is strained by +1.1% and +0.6% in the plane and +0.1% along its normal", "values": {"valence_offset_eV": 1.53, "conduction_offset_eV": 2.94, "work_of_separation_J_per_m2": 0.38, "shortest_distance_across_A": 2.78, "interface_dipole_eV": 0.17, "alignment": "staggered (type II), with the lower conduction edge in BaSrTi₂O₆ and the higher valence edge in KI"}, "standard_errors": {}, "definitions": {"valence_offset_eV": "The film's valence edge less the substrate's.", "conduction_offset_eV": "The film's conduction edge less the substrate's.", "work_of_separation_J_per_m2": "The energy to part the interface into two relaxed slabs, with the film still strained.", "shortest_distance_across_A": "The shortest distance between an atom of the substrate and one of the film.", "interface_dipole_eV": "How far joining raises the film's levels against the substrate's, from where a common vacuum level puts them."}, "search": ["the learned potential PET-MAD, with D3's dispersion, relaxed 32 placings of 2 pairs of endings, and has a work of separation of 0.43 J/m² for this one", "BaSrTi₂O₆ ends, before relaxing and in one cell of its face, in Ti₂O₄, BaSrO₂ at 2.0 Å", "KI ends, before relaxing and in one cell of its face, in KI, KI at 3.5 Å", "BaSrTi₂O₆'s indices are on its ordered cell's axes, and its (110) is the (100) face of its parent perovskite"], "other_endings": ["in the same DFT with BaSrTi₂O₆ ending in BaSrO₂, Ti₂O₄ at 2.0 Å, which ranks 0.13 J/m² behind: valence offset −1.15 eV, conduction offset +0.25 eV, dipole +0.62 eV and work of separation 0.26 J/m², with a bare ionisation energy of 4.18 eV for BaSrTi₂O₆ and K–O nearest across (its joined cell's furthest atom, of K, moved 0.37 Å)"], "bonding": "shortest distance across 2.78 Å (K–O, the film's atom first); contacts within 1.17 times their covalent radii and 0.7 Å of both atoms' shortest: K–O 9.6 per nm² at 2.78–3.12 Å, I–Ti 3.2 per nm² at 2.95–2.97 Å, K–Ti 4.8 per nm² at 3.40–3.67 Å", "structure": {"cell_A": [[11.183, 0.0, 0.0], [-0.058, 11.183, 0.0], [0.0, 0.0, 51.2]], "symbols": "Ba Sr O O O Ti Ti O O O Ba Sr O O O Ti Ti O O O Ba Sr O O O Ti Ti O O O Ba Sr O O O Ti Ti O O O Ba Sr O O O Ti Ti O O O Ba Sr O O O Ti Ti O O O Ba Sr O O O Ti Ti O O O Ba Sr O O O Ti Ti O O O Ba Sr O O O Ti Ti O O O Ba Sr O O O Ti Ti O O O Ba Sr O O O Ti Ti O O O Ba Sr O O O Ti Ti O O O Ba Sr O O O Ti Ti O O O Ba Sr O O O Ti Ti O O O Ba Sr O O O Ti Ti O O O Ba Sr O O O Ti Ti O O O Ba Sr O O O Ti Ti O O O Ba Sr O O O Ti Ti O O O Ba Sr O O O Ti Ti O O O Ba Sr O O O Ti Ti O O O K I K I K I K I K I K I K I K I K I K I K I K I K I K I K I K I K I K I K I K I K I K I K I K I K I K I K I K I K I K I", "substrate_atoms": 200, "positions_from_the_learned_potential_A": [[2.77, 2.82, 6.55], [5.59, 0.01, 6.83], [2.72, 0.03, 6.56], [5.54, 2.87, 6.56], [1.34, 4.23, 8.5], [2.76, 5.6, 8.45], [-0.01, 2.8, 8.45], [4.12, 4.24, 8.48], [1.35, 1.45, 8.48], [4.15, 1.43, 8.47], [5.57, 0.02, 10.51], [2.78, 2.81, 10.51], [5.51, 2.84, 10.49], [2.75, 0.06, 10.48], [4.13, 1.45, 12.44], [-0.01, 2.79, 12.44], [2.77, 5.59, 12.44], [1.33, 1.46, 12.44], [4.11, 4.25, 12.44], [1.32, 4.25, 12.45], [2.76, 2.82, 14.41], [5.58, 0.01, 14.41], [2.74, 0.05, 14.41], [5.53, 2.85, 14.41], [1.32, 4.25, 16.38], [2.77, 5.59, 16.38], [-0.01, 2.79, 16.38], [4.11, 4.25, 16.38], [1.33, 1.46, 16.38], [4.13, 1.45, 16.39], [5.57, 0.02, 18.36], [2.77, 2.8, 18.36], [5.52, 2.84, 18.36], [2.75, 0.06, 18.36], [4.14, 1.48, 20.31], [11.14, 2.74, 20.26], [2.73, 5.55, 20.32], [1.33, 1.49, 20.32], [4.1, 4.28, 20.33], [1.34, 4.28, 20.35], [2.74, 2.79, 22.34], [5.47, 11.12, 22.42], [2.76, 0.06, 22.32], [5.54, 2.91, 22.25], [1.28, 4.31, 24.22], [2.71, 5.47, 24.26], [11.11, 2.76, 24.07], [4.14, 4.32, 24.27], [1.25, 1.52, 24.24], [4.22, 1.52, 24.23], [2.74, 8.41, 6.55], [5.56, 5.6, 6.83], [2.69, 5.63, 6.56], [5.51, 8.46, 6.56], [1.31, 9.82, 8.5], [2.79, 0.01, 8.45], [-0.04, 8.4, 8.45], [4.09, 9.83, 8.48], [1.32, 7.04, 8.48], [4.12, 7.03, 8.47], [5.54, 5.61, 10.51], [2.75, 8.4, 10.51], [5.48, 8.43, 10.49], [2.72, 5.65, 10.48], [4.1, 7.04, 12.44], [-0.04, 8.39, 12.44], [2.74, 11.18, 12.44], [1.3, 7.05, 12.44], [4.08, 9.84, 12.44], [1.29, 9.84, 12.45], [2.73, 8.41, 14.41], [5.56, 5.6, 14.41], [2.71, 5.64, 14.41], [5.5, 8.44, 14.41], [1.29, 9.84, 16.38], [2.74, 11.18, 16.38], [-0.04, 8.39, 16.38], [4.08, 9.84, 16.38], [1.3, 7.05, 16.38], [4.1, 7.04, 16.39], [5.54, 5.62, 18.36], [2.75, 8.39, 18.36], [5.49, 8.44, 18.36], [2.72, 5.65, 18.36], [4.12, 7.07, 20.34], [11.13, 8.35, 20.33], [2.72, 11.14, 20.34], [1.31, 7.08, 20.34], [4.09, 9.86, 20.34], [1.31, 9.86, 20.35], [2.72, 8.4, 22.41], [5.48, 5.61, 22.36], [2.73, 5.68, 22.35], [5.5, 8.46, 22.34], [1.34, 9.93, 24.35], [2.72, 11.13, 24.29], [11.06, 8.3, 24.27], [4.1, 9.93, 24.36], [1.26, 7.11, 24.37], [4.16, 7.1, 24.38], [8.36, 2.82, 6.55], [0.0, 0.01, 6.83], [8.31, 0.03, 6.56], [11.13, 2.87, 6.56], [6.93, 4.23, 8.5], [8.36, 5.6, 8.45], [5.58, 2.8, 8.45], [9.71, 4.24, 8.48], [6.94, 1.45, 8.48], [9.74, 1.43, 8.47], [11.16, 0.02, 10.51], [8.37, 2.81, 10.51], [11.11, 2.84, 10.49], [8.34, 0.06, 10.48], [9.73, 1.45, 12.44], [5.58, 2.79, 12.44], [8.36, 5.59, 12.44], [6.92, 1.46, 12.44], [9.7, 4.25, 12.44], [6.92, 4.25, 12.45], [8.35, 2.82, 14.41], [11.18, 0.01, 14.41], [8.33, 0.05, 14.41], [11.12, 2.85, 14.41], [6.92, 4.25, 16.38], [8.36, 5.59, 16.38], [5.58, 2.79, 16.38], [9.7, 4.25, 16.38], [6.92, 1.46, 16.38], [9.73, 1.45, 16.39], [11.16, 0.02, 18.36], [8.37, 2.8, 18.36], [11.11, 2.84, 18.36], [8.34, 0.06, 18.36], [9.73, 1.49, 20.29], [5.55, 2.75, 20.26], [8.33, 5.55, 20.26], [6.93, 1.49, 20.3], [9.7, 4.27, 20.3], [6.94, 4.27, 20.31], [8.33, 2.8, 22.29], [-0.02, 11.12, 22.42], [8.36, 0.08, 22.25], [11.09, 2.88, 22.26], [6.9, 4.33, 24.24], [8.31, 5.53, 24.06], [5.56, 2.74, 24.06], [9.71, 4.33, 24.26], [6.91, 1.49, 24.21], [9.74, 1.5, 24.28], [8.33, 8.41, 6.55], [-0.03, 5.6, 6.83], [8.28, 5.63, 6.56], [11.1, 8.46, 6.56], [6.9, 9.82, 8.5], [8.38, 0.01, 8.45], [5.55, 8.4, 8.45], [9.68, 9.83, 8.48], [6.91, 7.04, 8.48], [9.71, 7.03, 8.47], [11.13, 5.61, 10.51], [8.34, 8.4, 10.51], [11.08, 8.43, 10.49], [8.31, 5.65, 10.48], [9.7, 7.04, 12.44], [5.55, 8.39, 12.44], [8.33, 11.18, 12.44], [6.89, 7.05, 12.44], [9.68, 9.84, 12.44], [6.89, 9.84, 12.45], [8.32, 8.41, 14.41], [11.15, 5.6, 14.41], [8.3, 5.64, 14.41], [11.09, 8.44, 14.41], [6.89, 9.84, 16.38], [8.33, 11.18, 16.38], [5.55, 8.39, 16.38], [9.68, 9.84, 16.38], [6.89, 7.05, 16.38], [9.7, 7.04, 16.39], [11.13, 5.62, 18.36], [8.34, 8.39, 18.36], [11.08, 8.44, 18.36], [8.31, 5.65, 18.36], [9.71, 7.07, 20.32], [5.51, 8.34, 20.33], [8.31, 11.13, 20.27], [6.9, 7.07, 20.33], [9.68, 9.86, 20.32], [6.91, 9.86, 20.33], [8.31, 8.4, 22.33], [11.15, 5.62, 22.38], [8.32, 5.63, 22.26], [11.11, 8.45, 22.34], [6.93, 9.95, 24.27], [8.33, 11.15, 24.07], [5.56, 8.28, 24.27], [9.71, 9.95, 24.21], [6.9, 7.02, 24.21], [9.71, 7.03, 24.26], [3.84, 0.58, 44.59], [4.94, 3.93, 44.65], [4.95, 3.94, 41.15], [3.84, 0.58, 41.12], [3.84, 0.58, 37.63], [4.94, 3.93, 37.63], [4.94, 3.93, 34.12], [3.84, 0.58, 34.12], [3.8, 0.61, 30.59], [4.97, 3.97, 30.67], [5.74, 5.16, 26.54], [2.83, 0.61, 27.19], [6.04, 7.29, 44.59], [7.14, 10.64, 44.65], [7.15, 10.65, 41.15], [6.04, 7.29, 41.12], [6.04, 7.29, 37.63], [7.14, 10.64, 37.63], [7.14, 10.64, 34.12], [6.04, 7.29, 34.12], [6.06, 7.34, 30.6], [7.12, 10.69, 30.68], [6.0, 0.31, 26.49], [6.05, 8.33, 27.23], [10.51, 9.53, 44.59], [0.48, 1.7, 44.65], [0.49, 1.7, 41.15], [10.51, 9.53, 41.12], [10.5, 9.53, 37.63], [0.48, 1.7, 37.63], [0.48, 1.7, 34.12], [10.5, 9.53, 34.12], [10.48, 9.47, 30.6], [0.42, 1.67, 30.62], [10.79, 0.62, 26.67], [10.59, 8.59, 27.21], [1.58, 5.05, 44.59], [2.68, 8.41, 44.65], [2.69, 8.41, 41.15], [1.58, 5.05, 41.12], [1.58, 5.05, 37.63], [2.68, 8.41, 37.63], [2.68, 8.41, 34.12], [1.58, 5.05, 34.12], [1.63, 5.03, 30.61], [2.68, 8.42, 30.65], [2.72, 8.45, 26.6], [2.56, 5.17, 27.25], [8.3, 2.82, 44.59], [9.4, 6.17, 44.65], [9.41, 6.17, 41.15], [8.3, 2.82, 41.12], [8.3, 2.82, 37.63], [9.4, 6.17, 37.63], [9.4, 6.17, 34.12], [8.3, 2.82, 34.12], [8.28, 2.82, 30.7], [9.44, 6.12, 30.64], [10.53, 5.36, 26.65], [8.21, 2.86, 27.37]], "relaxed_positions_A": [[2.77, 2.82, 6.55], [5.59, 0.01, 6.83], [2.72, 0.03, 6.56], [5.54, 2.87, 6.56], [1.34, 4.23, 8.5], [2.76, 5.6, 8.45], [-0.01, 2.8, 8.45], [4.12, 4.24, 8.48], [1.35, 1.45, 8.48], [4.15, 1.43, 8.47], [5.57, 0.02, 10.51], [2.78, 2.81, 10.51], [5.51, 2.84, 10.49], [2.75, 0.06, 10.48], [4.13, 1.45, 12.44], [-0.01, 2.79, 12.44], [2.77, 5.59, 12.44], [1.33, 1.46, 12.44], [4.11, 4.25, 12.44], [1.32, 4.25, 12.45], [2.76, 2.82, 14.41], [5.58, 0.01, 14.41], [2.74, 0.05, 14.41], [5.53, 2.85, 14.41], [1.32, 4.25, 16.38], [2.77, 5.59, 16.38], [-0.01, 2.79, 16.38], [4.11, 4.25, 16.38], [1.33, 1.46, 16.38], [4.13, 1.45, 16.39], [5.57, 0.02, 18.36], [2.77, 2.8, 18.36], [5.52, 2.84, 18.36], [2.75, 0.06, 18.36], [4.15, 1.48, 20.32], [11.15, 2.74, 20.28], [2.74, 5.55, 20.34], [1.34, 1.49, 20.32], [4.11, 4.28, 20.33], [1.33, 4.28, 20.35], [2.74, 2.79, 22.35], [5.47, 11.11, 22.44], [2.76, 0.06, 22.33], [5.54, 2.92, 22.26], [1.29, 4.31, 24.18], [2.71, 5.46, 24.28], [11.11, 2.76, 24.08], [4.13, 4.31, 24.28], [1.25, 1.53, 24.24], [4.22, 1.51, 24.2], [2.74, 8.41, 6.55], [5.56, 5.6, 6.83], [2.69, 5.63, 6.56], [5.51, 8.46, 6.56], [1.31, 9.82, 8.5], [2.79, 0.01, 8.45], [-0.04, 8.4, 8.45], [4.09, 9.83, 8.48], [1.32, 7.04, 8.48], [4.12, 7.03, 8.47], [5.54, 5.61, 10.51], [2.75, 8.4, 10.51], [5.48, 8.43, 10.49], [2.72, 5.65, 10.48], [4.1, 7.04, 12.44], [-0.04, 8.39, 12.44], [2.74, 11.18, 12.44], [1.3, 7.05, 12.44], [4.08, 9.84, 12.44], [1.29, 9.84, 12.45], [2.73, 8.41, 14.41], [5.56, 5.6, 14.41], [2.71, 5.64, 14.41], [5.5, 8.44, 14.41], [1.29, 9.84, 16.38], [2.74, 11.18, 16.38], [-0.04, 8.39, 16.38], [4.08, 9.84, 16.38], [1.3, 7.05, 16.38], [4.1, 7.04, 16.39], [5.54, 5.62, 18.36], [2.75, 8.39, 18.36], [5.49, 8.44, 18.36], [2.72, 5.65, 18.36], [4.12, 7.07, 20.34], [11.13, 8.34, 20.34], [2.72, 11.13, 20.36], [1.31, 7.08, 20.33], [4.09, 9.86, 20.34], [1.31, 9.86, 20.35], [2.72, 8.4, 22.43], [5.48, 5.6, 22.39], [2.74, 5.68, 22.35], [5.5, 8.47, 22.34], [1.35, 9.93, 24.34], [2.73, 11.13, 24.31], [11.06, 8.29, 24.29], [4.1, 9.93, 24.37], [1.26, 7.11, 24.36], [4.16, 7.1, 24.38], [8.36, 2.82, 6.55], [0.0, 0.01, 6.83], [8.31, 0.03, 6.56], [11.13, 2.87, 6.56], [6.93, 4.23, 8.5], [8.36, 5.6, 8.45], [5.58, 2.8, 8.45], [9.71, 4.24, 8.48], [6.94, 1.45, 8.48], [9.74, 1.43, 8.47], [11.16, 0.02, 10.51], [8.37, 2.81, 10.51], [11.11, 2.84, 10.49], [8.34, 0.06, 10.48], [9.73, 1.45, 12.44], [5.58, 2.79, 12.44], [8.36, 5.59, 12.44], [6.92, 1.46, 12.44], [9.7, 4.25, 12.44], [6.92, 4.25, 12.45], [8.35, 2.82, 14.41], [11.18, 0.01, 14.41], [8.33, 0.05, 14.41], [11.12, 2.85, 14.41], [6.92, 4.25, 16.38], [8.36, 5.59, 16.38], [5.58, 2.79, 16.38], [9.7, 4.25, 16.38], [6.92, 1.46, 16.38], [9.73, 1.45, 16.39], [11.16, 0.02, 18.36], [8.37, 2.8, 18.36], [11.11, 2.84, 18.36], [8.34, 0.06, 18.36], [9.73, 1.48, 20.29], [5.55, 2.74, 20.28], [8.34, 5.54, 20.27], [6.93, 1.49, 20.3], [9.7, 4.27, 20.3], [6.94, 4.27, 20.31], [8.33, 2.8, 22.3], [-0.02, 11.12, 22.43], [8.34, 0.08, 22.25], [11.09, 2.88, 22.26], [6.9, 4.33, 24.26], [8.31, 5.52, 24.08], [5.57, 2.73, 24.08], [9.72, 4.33, 24.28], [6.91, 1.49, 24.21], [9.74, 1.5, 24.27], [8.33, 8.41, 6.55], [-0.03, 5.6, 6.83], [8.28, 5.63, 6.56], [11.1, 8.46, 6.56], [6.9, 9.82, 8.5], [8.38, 0.01, 8.45], [5.55, 8.4, 8.45], [9.68, 9.83, 8.48], [6.91, 7.04, 8.48], [9.71, 7.03, 8.47], [11.13, 5.61, 10.51], [8.34, 8.4, 10.51], [11.08, 8.43, 10.49], [8.31, 5.65, 10.48], [9.7, 7.04, 12.44], [5.55, 8.39, 12.44], [8.33, 11.18, 12.44], [6.89, 7.05, 12.44], [9.68, 9.84, 12.44], [6.89, 9.84, 12.45], [8.32, 8.41, 14.41], [11.15, 5.6, 14.41], [8.3, 5.64, 14.41], [11.09, 8.44, 14.41], [6.89, 9.84, 16.38], [8.33, 11.18, 16.38], [5.55, 8.39, 16.38], [9.68, 9.84, 16.38], [6.89, 7.05, 16.38], [9.7, 7.04, 16.39], [11.13, 5.62, 18.36], [8.34, 8.39, 18.36], [11.08, 8.44, 18.36], [8.31, 5.65, 18.36], [9.71, 7.07, 20.32], [5.52, 8.34, 20.34], [8.31, 11.13, 20.28], [6.9, 7.07, 20.33], [9.68, 9.86, 20.32], [6.9, 9.86, 20.33], [8.31, 8.4, 22.34], [11.15, 5.62, 22.39], [8.33, 5.62, 22.27], [11.11, 8.45, 22.34], [6.93, 9.95, 24.27], [8.33, 11.15, 24.08], [5.57, 8.27, 24.29], [9.7, 9.95, 24.18], [6.9, 7.02, 24.19], [9.7, 7.04, 24.27], [3.84, 0.59, 44.52], [4.94, 3.95, 44.58], [4.95, 3.95, 41.08], [3.84, 0.59, 41.05], [3.84, 0.59, 37.57], [4.94, 3.95, 37.57], [4.94, 3.95, 34.06], [3.84, 0.59, 34.06], [3.8, 0.61, 30.59], [4.99, 3.98, 30.5], [5.68, 5.05, 26.66], [2.87, 0.64, 27.17], [6.04, 7.3, 44.52], [7.14, 10.66, 44.58], [7.15, 10.66, 41.08], [6.04, 7.3, 41.05], [6.04, 7.3, 37.57], [7.14, 10.66, 37.57], [7.14, 10.66, 34.06], [6.04, 7.3, 34.06], [6.05, 7.35, 30.61], [7.12, 10.7, 30.52], [6.04, 0.25, 26.54], [6.08, 8.26, 27.21], [10.51, 9.54, 44.52], [0.48, 1.71, 44.58], [0.49, 1.71, 41.08], [10.51, 9.54, 41.05], [10.5, 9.54, 37.57], [0.48, 1.71, 37.57], [0.48, 1.71, 34.06], [10.5, 9.54, 34.06], [10.48, 9.48, 30.6], [0.4, 1.69, 30.47], [10.82, 0.7, 26.77], [10.58, 8.65, 27.18], [1.58, 5.06, 44.52], [2.68, 8.42, 44.58], [2.69, 8.42, 41.08], [1.58, 5.07, 41.05], [1.58, 5.06, 37.57], [2.68, 8.42, 37.57], [2.68, 8.42, 34.06], [1.58, 5.06, 34.06], [1.64, 5.05, 30.62], [2.68, 8.43, 30.52], [2.73, 8.45, 26.6], [2.46, 5.15, 27.22], [8.3, 2.83, 44.52], [9.4, 6.18, 44.58], [9.41, 6.19, 41.08], [8.3, 2.83, 41.05], [8.3, 2.83, 37.57], [9.4, 6.18, 37.57], [9.4, 6.18, 34.06], [8.3, 2.83, 34.06], [8.28, 2.82, 30.68], [9.44, 6.11, 30.46], [10.39, 5.39, 26.83], [8.18, 2.81, 27.32]], "largest_force_eV_per_A": 0.031}, "notes_on_the_results": {"warnings": ["The joined cell has rearranged, moving an atom of K in KI by 1.5 Å, and another search could end elsewhere."]}, "run_times": ["structure search with the learned potential PET-MAD and D3 (260 atoms): 722 s on 16 vCPUs (AMD EPYC).", "r²SCAN+rVV10 potentials and edges of a bulk crystal in our DFT code, 2 runs (2 to 10 atoms): 4 to 10 s each on 16 vCPUs (AMD EPYC).", "HSE06 band edges of a bulk crystal in our DFT code, 2 runs (2 to 10 atoms): 7 to 11 s each on 16 vCPUs (AMD EPYC).", "r²SCAN+rVV10 relaxation of a slab in our DFT code, 5 runs (60 to 260 atoms): 22 to 1,735 s each on 16 vCPUs (AMD EPYC, Intel Xeon).", "r²SCAN+rVV10 single point of a slab in our DFT code, 5 runs (60 to 260 atoms): 17 to 532 s each on 16 vCPUs (AMD EPYC, Intel Xeon)."]}